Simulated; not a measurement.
{"formula": "RbPb2Cl5", "space_group": "Pbam", "property": "relaxed structure and ground state", "method": {"name": "BLYP", "program": "dft", "in_general": "The crystal is relaxed with density functional theory in a plane-wave PAW code, using BLYP, a GGA functional, with spin. DFT starts from a learned potential's guess (PET-MAD or PET-OMat) where that lies near the starting structure, and from the starting structure too where the guess goes far. A few collinear magnetic orders are tried wherever a moment survives, and the relaxation keeps the starting symmetry unless such an order lowers it. All this is at 0 K, for perfectly ordered crystals, without zero-point energy, spin–orbit coupling, a Hubbard U or long-range dispersion forces.", "caveats": ["Spin–orbit coupling, which is left out, may narrow this gap. In our tests on 186 insulators with lead, pooled over methods from PBE and r²SCAN to hybrids and G₀W₀, it took 0.3 eV off the gap in the median, and up to 1.4."]}, "values": {"volume_Å3_per_atom": 37.49, "density_g_per_cm3": 3.75, "formation_energy_eV_per_atom": -1.483, "band_gap_eV": 3.45, "least_direct_gap_eV": 3.45, "magnetic_order": "none"}, "structure": {"cell": {"a": 10.38, "b": 12.875, "c": 8.976}, "sites": [["Rb", "4g", 0.1148, 0.331, 0], ["Pb", "4e", 0, 0, 0.2386], ["Pb", "4h", 0.0826, 0.6591, 0.5], ["Cl", "4f", 0, 0.5, 0.2846], ["Cl", "4g", 0.169, 0.0599, 0], ["Cl", "4h", 0.1604, 0.0995, 0.5], ["Cl", "8i", 0.1219, 0.7946, 0.2374]], "relaxed_in": "BLYP", "starting_structure": "a guess, made by putting other elements into another crystal's structure, and relaxing or resizing it with learned potentials", "before_relaxation": {"space_group": "P2_1/c", "cell": {"a": 9.014, "b": 8.106, "c": 12.666, "beta": 90.12}, "sites": [["Rb", "4e", 0.0114, 0.0579, 0.3317], ["Pb", "4e", 0.2475, 0.5637, 0.4949], ["Pb", "4e", 0.4895, 0.0015, 0.6751], ["Cl", "4e", 0.0392, 0.1801, 0.0738], ["Cl", "4e", 0.2688, 0.1462, 0.8108], ["Cl", "4e", 0.2717, 0.6862, 0.7178], ["Cl", "4e", 0.2874, 0.5456, 0.9974], ["Cl", "4e", 0.4582, 0.1634, 0.1008]]}}, "notes_on_the_results": {"notes": ["Relaxed RbPb₂Cl₅: space group Pbam, 32 atoms in the primitive cell, 37.49 Å³ per atom, 3.75 g/cm³", "The crystal began in space group P2_1/c with 32 atoms in the primitive cell, and ended within 0.03 Å of this higher symmetry.", "Neighbours: Rb has 8 Cl at 3.50 to 3.70 Å. Pb1 has 6 Cl (2 at 2.87, 2 at 2.93 and 2 at 3.15 Å) [PbCl₆ octahedron, angles 82 to 98°]. Pb2 has 5 Cl (1 at 2.78, 2 at 2.94 and 2 at 2.96 Å) [PbCl₅ square pyramid]. Cl1, Cl2 and Cl4 have 2 Pb at 2.87 to 2.96 Å (96 to 118° apart) and 2 Rb at 3.50 to 3.70 Å. Cl3 has 3 Pb (1 at 2.78 and 2 at 3.15 Å).", "DFT ends in this structure from a learned potential's guess, which lay near the starting structure.", "Formation energy: −1.483 eV per atom, from bcc Rb (space group Im-3m), fcc Pb (space group Fm-3m) and Cl₂ molecules.", "Magnetism: no moments survive from a start with parallel spins.", "Band gap (BLYP): 3.45 eV, direct, at the zone-boundary point k = (0, 0, 0.5). The valence bands are as high at a point near k = (0.28, 0, 0.5), to within 0.01 eV. Spin–orbit coupling, which is left out, may narrow this gap. In our tests on 186 insulators with lead, pooled over methods from PBE and r²SCAN to hybrids and G₀W₀, it took 0.3 eV off the gap in the median, and up to 1.4. Here k is in the reciprocal axes of the conventional cell."]}, "run_times": {"this_calculation": ["The learned potential PET-MAD, first guess at the structure, which DFT may not use (32 atoms): 14 s on 4 vCPUs (AMD EPYC).", "BLYP single point (32 atoms, 12 k-points, spin-polarised): 27 s on 4 vCPUs (AMD EPYC).", "BLYP relaxation, 3 runs (32 atoms): from 10 s (8 k-points, 2 steps) to 35 s (12 k-points, 11 steps) on 16 vCPUs, summing to 57 s.", "BLYP single point with band energies, 2 runs (32 atoms, 8 k-points): 31 s (bands at 57 k-points) and 34 s (bands at 54 k-points) on 16 vCPUs (AMD EPYC).", "Together these used 35 vCPU-minutes."]}}